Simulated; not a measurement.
{"series": "Interstitials at the antiphase boundary on (1 1 0) in zinc-blende InAs", "what_changes": "the guest", "about": "These values are gathered from the members' own records, and the series may have further members that aren't given here. A pair of members is compared in the methods that have both. The methods disagree on it if two put it in opposite orders, each by more than any stated margin, and it's otherwise too close to tell if one is within that margin. Signs are counted likewise. A percentage is null where the mean size is within the margin. Agreement between methods doesn't show that they're right.", "quantities": [{"quantity": "the segregation energy on the lowest site found in the fault's own layers, in eV", "methods_and_checks": ["Each energy is against a site far from the fault, and is negative where the fault binds the guest. r²SCAN relaxed a member in the DFT code, with plane waves and PAW, and any other functional is a single point on that structure, scaled to its own volume but for HSE06 and TASK. No segregation energy has been checked against a measurement."], "members": [{"member": "interstitial H, at a charge of +1", "r2SCAN": -0.559, "HSE06": -0.545, "PBEsol": -0.445}, {"member": "interstitial He, neutral", "r2SCAN": -0.006, "HSE06": -0.011, "PBEsol": -0.012}, {"member": "interstitial Li, at a charge of +1", "r2SCAN": 0.148, "HSE06": 0.146, "PBEsol": 0.133}, {"member": "interstitial Na, at a charge of +1", "r2SCAN": 0.071, "HSE06": 0.075, "PBEsol": 0.053}, {"member": "interstitial Cu, at a charge of +1", "r2SCAN": -0.057, "HSE06": -0.046, "PBEsol": -0.049}], "agreement": {"margin": 0.01, "all methods": {"on_each_member's_sign": {"agree": 4, "disagree": 0, "too_close_to_tell": 1}, "on_each_pair's_order": {"agree": 10, "disagree": 0}}, "HSE06 against r2SCAN": {"on_each_member's_sign": {"agree": 4, "disagree": 0, "too_close_to_tell": 1}, "on_each_pair's_order": {"agree": 10, "disagree": 0}, "mean_difference": 0.0044, "mean_absolute_difference_as_percent_of_the_mean_size": 4.3, "mean_absolute_difference_in_changes_between_members_as_percent_of_their_mean_size": 3.3}, "PBEsol against r2SCAN": {"on_each_member's_sign": {"agree": 4, "disagree": 0, "too_close_to_tell": 1}, "on_each_pair's_order": {"agree": 10, "disagree": 0}, "mean_difference": 0.0166, "mean_absolute_difference_as_percent_of_the_mean_size": 19.1, "mean_absolute_difference_in_changes_between_members_as_percent_of_their_mean_size": 18.6}}}]}